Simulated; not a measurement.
{"formula": "HfTaIr6", "space_group": "P4/mmm", "property": "orbital make-up of the electronic states", "method": {"name": "r²SCAN, with Löwdin's projections of the states", "program": "our DFT code", "known_error": "In our tests on 61 crystals, our DFT code and VASP agreed within 0.05 eV on a centre and 1 point on a share nine times in ten, but another choice of orbitals often changes a share by 10 to 60% of itself, and typically moves a centre by 0.1 eV, or by 0.3 for an early metal's d and 0.7 for a metal's p."}, "notes": ["Our DFT code projects the states on free atoms' orbitals, made orthogonal by Löwdin's method, and our own script averages over energy, so counts and shares are approximate.", "A shell's centre is the mean energy of the middle 80% of its filled states, over all its element's atoms, and its marks are the means around their 10% and 90% points. Its count includes its share of the bonds, so a formally empty shell has one too.", "Energies are from the Fermi level, and states are counted down to −12 eV, or −17 for Hf 5d and Ta 5d. A shell may have gaps between its marks, so its centre is a mean and needn't be a level. Weight in a distant band can pull a mark far out, and the centre too.", "Densities of states are of both spins, and are converged to about 5%, except beside narrow peaks and in dips. Those at the Fermi level are averaged over about 0.1 eV, so beside a steep edge they take in its tail.", "The rest of the states lies in shells that aren't named, such as most elements' outer s, or in no orbital, as between the atoms. Most metals' empty p shells aren't projected on, so their neighbours' counts and shares take in part of that weight.", "These states are calculated without spin–orbit coupling, which would split Hf 5d, Ir 5d and Ta 5d."], "values": {"filled_shells": {"Hf 5d": {"electrons_per_atom": 3.1, "centre_eV": -3.45, "lower_mark_eV": -6.3, "upper_mark_eV": -0.9}, "Ta 5d": {"electrons_per_atom": 3.9, "centre_eV": -3.64, "lower_mark_eV": -6.4, "upper_mark_eV": -0.9}, "Ir 5d": {"electrons_per_atom": 7.9, "centre_eV": -3.3, "lower_mark_eV": -5.9, "upper_mark_eV": -0.9}}, "states_at_the_fermi_level_per_eV_per_atom": 0.44, "mean_states_per_eV_per_atom_in_ranges_from_the_fermi_level": {"−1.5 to 0 eV": 0.98, "−0.3 to 0 eV": 0.57, "0 to 0.3 eV": 0.38, "0 to 1.5 eV": 0.38}, "shares_at_the_fermi_level_percent": {"Ir 5d": 78, "Ta 5d": 5, "Hf 5d": 4, "the rest": 13}, "states_at_the_fermi_level_per_eV_per_atom_of_its_element": {"Hf 5d": 0.14, "Ta 5d": 0.18, "Ir 5d": 0.46}}, "structure": {"cell": {"a": 5.546, "c": 3.915}, "sites": [["Hf", "1a", 0, 0, 0], ["Ta", "1c", 0.5, 0.5, 0], ["Ir", "2f", 0, 0.5, 0], ["Ir", "4k", 0.2544, 0.2544, 0.5]], "relaxed_in": "r²SCAN", "starting_structure": "a guess, made by putting other elements into another crystal's structure, and relaxing or resizing it with learned potentials"}, "ground_state": {"method": "r²SCAN", "program": "our DFT code", "energy_above_hull_meV_per_atom": 0, "magnetic_order": "none"}, "notes_on_the_results": {"notes": ["Within 1.5 eV of the Fermi level the density of states, per eV and atom and averaged over about 0.1 eV, is highest (1.38) at −1.40 eV. Within 1.5 eV of the Fermi level it is lowest (0.26) at +0.40 eV."]}, "run_times": {"this_property": ["Our DFT code, r²SCAN single point with density of states (8 atoms, 441 k-points, 2,448-point k-mesh for the density of states): 26 s on 16 vCPUs (Intel Xeon)."]}}